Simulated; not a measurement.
{"formula": "La2O2(CN2)", "space_group": "P6_3/mmc", "property": "orbital make-up of the electronic states", "method": {"name": "r²SCAN, with Löwdin's projections of the states", "program": "our DFT code", "known_error": "In our tests on 61 crystals, our DFT code and VASP agreed within 0.05 eV on a centre and 1 point on a share nine times in ten, but another choice of orbitals often changes a share by 10 to 60% of itself, and typically moves a centre by 0.1 eV, or by 0.3 for an early metal's d and 0.7 for a metal's p."}, "notes": ["Our DFT code projects the states on free atoms' orbitals, made orthogonal by Löwdin's method, and our own script averages over energy, so counts and shares are approximate.", "A shell's centre is the mean energy of the middle 80% of its filled states, over all its element's atoms, and its marks are the means around their 10% and 90% points. Its count includes its share of the bonds, so a formally empty shell has one too.", "What a shell has below the lowest energy that is counted, as in the 2s bands of N, O and F, is left out, so its count can be short.", "Energies are from the valence-band top, and states are counted down to −12 eV. A shell may have gaps between its marks, so its centre is a mean and needn't be a level. Weight in a distant band can pull a mark far out, and the centre too.", "The shares of the highest filled and the lowest empty state are means over any states that are degenerate with them. Those within 0.3 eV can differ, since a flatter band nearby can outweigh that state.", "The rest of the states lies in shells that aren't named, such as most elements' outer s, or in no orbital, as between the atoms. Most metals' empty p shells aren't projected on, so their neighbours' counts and shares take in part of that weight.", "The d shell of La is wide enough to take in part of the neighbours' states, so its weight in the filled states can be too high.", "The f shell of La is empty in the free atom, so its count is mixed in from other states, and its weight in the filled states depends much on the projection.", "r²SCAN puts the empty f levels of La too low, so their share of the lowest empty states can be too high.", "The remaining notes are on the crystal's structure and ground state.", "The gap in r²SCAN is typically 20 to 30% too narrow, by our tests."], "structure": {"cell": {"a": 3.997, "c": 16.827}, "sites": [["La", "4f", "1/3", "2/3", 0.0913], ["C", "2b", 0, 0, 0.25], ["O", "4f", "1/3", "2/3", 0.5517], ["N", "4e", 0, 0, 0.177]], "relaxed_in": "r²SCAN", "starting_structure": "a guess, made by putting other elements into another crystal's structure, and relaxing or resizing it with learned potentials"}, "values": {"filled_shells": {"La 5d": {"electrons_per_atom": 1.2, "centre_eV": -2.33, "lower_mark_eV": -4.7, "upper_mark_eV": -0.9}, "La 4f": {"electrons_per_atom": 0.2, "centre_eV": -1.37, "lower_mark_eV": -2.9, "upper_mark_eV": -0.2}, "C 2p": {"electrons_per_atom": 1.9, "centre_eV": -4.3, "lower_mark_eV": -4.6, "upper_mark_eV": -3.9}, "O 2p": {"electrons_per_atom": 4.7, "centre_eV": -1.67, "lower_mark_eV": -2.3, "upper_mark_eV": -0.7}, "N 2p": {"electrons_per_atom": 3.9, "centre_eV": -2.59, "lower_mark_eV": -5.1, "upper_mark_eV": -0.1}}, "shares_within_0.3_eV_of_the_valence_band_top_percent": {"N 2p": 75, "O 2p": 16, "La 5d": 3, "La 4f": 3, "the rest": 4}, "shares_within_0.3_eV_of_the_conduction_band_bottom_percent": {"La 5d": 55, "La 4f": 28, "O 2p": 7, "C 2p": 2, "N 2p": 1, "the rest": 7}, "shares_of_the_highest_filled_state_percent": {"N 2p": 71, "O 2p": 21, "La 4f": 4, "La 5d": 1, "the rest": 3}, "shares_of_the_lowest_empty_state_percent": {"La 5d": 67, "La 4f": 22, "O 2p": 8, "the rest": 3}}, "ground_state": {"method": "r²SCAN", "program": "our DFT code", "energy_above_hull_meV_per_atom": 0, "magnetic_order": "none"}, "run_times": {"this_property": ["Our DFT code, r²SCAN single point with density of states (14 atoms, 147 k-points, 1,024-point k-mesh for the density of states): 12 s on 16 vCPUs (AMD EPYC)."]}}